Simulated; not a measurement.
{"property": "cleavage with guests", "host": "Rh", "host_structure": "fcc", "plane": "(1 1 1)", "guest": "In on Rh sites", "coverage": "4.0 per nm², which is 1 in 4 of the plane's own cells", "series": ["The cleavage of fcc Rh on (1 1 1), with guests on Rh sites, 1 in 4 cells", "The cleavage of fcc Rh on (1 1 1), with In on Rh sites"], "definition": "The guests lie in an ordered sheet at the cut. The work of separation is the energy to part the crystal at a cut, per unit area, and so is the sum of the two new faces' energies. The rigid one moves the two sides apart with no atom relaxed, and the traction is its slope with the opening. The relaxed work's change for each guest is the guest's energy on the new face less that in the crystal, which is the segregation energy in Rice and Wang's theory of embrittlement. A negative one weakens the crystal. The number of guests is fixed, as in a fast fracture, and every cell is neutral. The relaxed work takes them from their lowest form in the crystal to their lowest on a face, and the rigid one parts the crystal as it has relaxed around them. The rigid values are those of one cut. The cut one layer further along, or one that leaves the guests on the other half, can be weaker. Other defects of the same atoms in the crystal, such as an interstitial guest beside a vacancy, weren't searched, and may be lower. The z axis is the plane's normal, so a slab's upper face is (1 1 1).", "method": "r²SCAN in VASP 6.6.1 (a patched build), on 28 sites that are 15.4 Å thick, in a cell of 5.37 × 5.37 Å at 60°, with about 12.5 Å of vacuum once they're apart. The learned potential PET-MAD ranked the plane's cuts, of which r²SCAN's lowest was taken, and searched the clean faces for a reconstruction in this cell. It then relaxed the guest from the faces' outermost Rh sites, and from each sort of Rh site in the crystal, in 22 relaxations. r²SCAN relaxed the lowest forms, and every value and structure here is DFT's. In the crystal the plane's lattice and the cell's lean were held, and its height relaxed on the coarser mesh, so the traction at no opening isn't quite zero. The guest was given no moment of its own in its relaxations. In the guest's relaxations, the host's own atoms were given moments only on a face whose clean form has some. Proposed forms in which a layer peels off, or a whole dense plane of a clean face slides onto other sites, were left out, since in a metastable crystal they begin another phase. The slab's middle, with 4 of its atoms, was held as in the crystal. The rest was relaxed on 25 k-points, and the energy is on 75 k-points, with Methfessel–Paxton smearing of 0.16 eV and, where its faces differ, a dipole correction. A relaxation had that only if the slab has a gap and its two vacuum levels differ by over 1 eV. The closed cell has the same points in the plane, and its cut was opened by lengthening its third vector, with fewer points along that as it opens, which can move the curve's tail by up to 3% of the work. All values are from plane waves to 600 eV and the PAW datasets Rh_sv_GW and In_d_GW. Stresses were corrected for the basis's Pulay stress. Moments, parallel on each face, were tried on any d elements among the atoms that lose bonds. A magnetic state is given if it's over 4 meV lower, so where moments are just setting in, a traction can be too high by a few per cent of the peak. PBEsol, RPBE and r²SCAN+rVV10 repeated the key energies, and the traction at r²SCAN's peak, as single points on its structures, strained to their own lattices, but for r²SCAN+rVV10, which is on r²SCAN's. The other functionals had the starting moments of r²SCAN's magnetic states, and tried no others. Bader's charges are from critic2. Neighbours are listed out to 3.28 Å, or to 1.22 times the nearest one's distance if that is more, and gaps are those on the k-mesh. There is no spin–orbit coupling, zero-point motion or temperature.", "known_errors": "On the cases calculated so far, the main method missed its check against published measurements, most of them taken from abstracts or at second hand: against solutes' measured enthalpies of segregation to elements' surfaces, the sign was right in 63 of 69. The size was off by 85% (0.33 eV) at the median of 30, and typically 1.7 times the measured one, and the order was right in 87% of the pairs whose measurements differ by over 30%. In a few tests, a finer k-mesh, a thicker slab or single points in a second code, our DFT code, moved a guest's change in the relaxed work by about 0.01 eV, or under 1% of its cell's work. A harder search of 9 random cases moved none by over 0.01 eV. Those forms are included, but a face, or a guest on a site, may have a lower one too. The changes in the rigid work and the traction depend far more on the guest's form, and on how it lies to the cut: with N in AlN, two equally low forms give the first as 0.0 and −1.0 eV. ", "doubts": ["Some of these results are doubtful; see the notes after them."], "change_in_the_relaxed_work_eV_per_guest": {"r2SCAN": -1.15, "PBEsol": -1.26, "RPBE": -1.09, "r2SCAN+rVV10": -1.2}, "agreement_on_that_change": "The methods agree on the sign. They span 0.17 eV, or 14% of their mean size.", "change_in_the_relaxed_work_percent": {"r2SCAN": -16.2, "PBEsol": -16.6, "RPBE": -18.5, "r2SCAN+rVV10": -14.4}, "change_in_the_rigid_work_eV_per_guest": {"r2SCAN": -0.81, "PBEsol": -0.9, "RPBE": -0.75, "r2SCAN+rVV10": -0.86}, "change_in_the_peak_traction_percent": {"r2SCAN": -11.5, "PBEsol": -12.4, "RPBE": -12.8, "r2SCAN+rVV10": -10.9}, "agreement_on_the_traction's_change": "The methods agree on the sign. They span 1.9 percentage points, or 16% of their mean size.", "relaxed_work_of_separation_J_per_m2": {"with_guests": {"r2SCAN": 3.81, "PBEsol": 4.09, "RPBE": 2.98, "r2SCAN+rVV10": 4.55}, "clean": {"r2SCAN": 4.54, "PBEsol": 4.91, "RPBE": 3.65, "r2SCAN+rVV10": 5.32}}, "peak_traction_GPa": {"with_guests": {"r2SCAN": 30.6, "PBEsol": 33.2, "RPBE": 26.0, "r2SCAN+rVV10": 33.0}, "clean": {"r2SCAN": 34.5, "PBEsol": 37.8, "RPBE": 29.8, "r2SCAN+rVV10": 37.1}}, "cut": {"bonds_broken_in_the_cell": "12 Rh–Rh of 2.69 Å", "outermost_atoms": "4 Rh on both faces", "gap_between_its_atomic_planes_ang": 2.19}, "perfect_crystal_r2SCAN": {"space_group": "Fm-3m (225)", "conventional_cell_to_which_the_indices_refer": {"a_ang": 3.8}, "atoms": [{"element": "Rh", "neighbours_ang": "12 Rh at 2.687", "bader_charge_e": 0.0}]}, "guest_in_the_crystal_r2SCAN": {"distance_from_the_cut's_middle_ang": 1.13, "neighbours_ang": "6 Rh at 2.687, 6 Rh at 2.757", "bader_charge_e": 0.87, "expansion_along_the_normal_on_the_coarser_mesh_ang": 0.14, "that_on_the_finer_mesh_estimated_from_its_remaining_stress_ang": 0.11, "starts_on_the_coarser_mesh": [{"start": "one of the search's", "ended": "as the one given"}], "structure": {"cell_ang": [[5.374, 0.0, 0.0], [2.687, 4.654, 0.0], [-2.687, -1.551, 15.494]], "atoms_ang": ["Rh 1.344 0.776 1.102", "Rh 2.686 1.551 3.334", "Rh 4.031 2.327 5.539", "Rh 5.373 3.102 7.740", "Rh 6.718 3.879 9.908", "Rh 8.042 4.643 12.123", "Rh 2.668 3.114 1.158", "Rh 4.031 3.880 3.334", "Rh 5.373 4.655 5.540", "Rh 6.718 5.432 7.740", "Rh 8.060 6.207 9.946", "Rh 9.405 7.003 12.123", "Rh 10.749 7.757 14.387", "Rh 4.031 0.754 1.158", "Rh 5.376 1.551 3.334", "Rh 6.718 2.325 5.540", "Rh 8.063 3.102 7.740", "Rh 9.405 3.877 9.946", "Rh 10.768 4.643 12.123", "Rh 12.092 5.430 14.387", "Rh 5.393 3.114 1.158", "Rh 6.718 3.879 3.373", "Rh 8.063 4.655 5.540", "Rh 9.405 5.430 7.742", "Rh 10.750 6.207 9.946", "Rh 12.092 6.981 12.178", "Rh 13.436 7.757 14.387", "In 9.405 5.430 14.387"]}}, "guest_on_a_face_r2SCAN": {"face": "upper", "height_over_the_host's_outermost_atom_ang": 0.54, "neighbours_ang": "6 Rh at 2.742, 3 Rh at 3.090", "bader_charge_e": 0.64, "work_function_eV": {"upper_face": 4.78, "lower_face": 5.15}, "starts_on_the_coarser_mesh": [{"start": "one of the search's", "ended": "as the one given"}], "structure": {"cell_ang": [[5.374, 0.0, 0.0], [2.687, 4.654, 0.0], [0.0, 0.0, 25.7]], "atoms_ang": ["Rh 1.344 0.775 6.293", "Rh 2.688 1.552 8.438", "Rh 4.031 2.327 10.626", "Rh 5.375 3.103 12.832", "Rh 6.718 3.878 15.007", "Rh 8.072 4.660 17.225", "Rh 2.685 3.104 6.299", "Rh 4.031 3.878 8.438", "Rh 5.374 4.655 10.622", "Rh 6.718 5.430 12.832", "Rh 8.061 6.206 15.039", "Rh 9.405 6.969 17.225", "Rh 10.754 7.754 19.360", "Rh 4.031 0.773 6.299", "Rh 5.374 1.552 8.438", "Rh 6.718 2.326 10.622", "Rh 8.062 3.103 12.832", "Rh 9.405 3.878 15.039", "Rh 10.739 4.660 17.225", "Rh 12.092 5.436 19.360", "Rh 5.377 3.104 6.299", "Rh 6.718 3.878 8.444", "Rh 8.063 4.655 10.622", "Rh 9.405 5.430 12.832", "Rh 10.750 6.206 15.039", "Rh 12.092 6.981 17.230", "Rh 13.431 7.754 19.360", "In 9.405 5.430 19.905"]}}, "clean_slab_r2SCAN": {"work_function_eV": 5.12, "largest_move_from_the_crystal's_sites_ang": 0.05}, "rigid_opening_with_guests_r2SCAN": {"columns": ["opening_ang", "energy_J_per_m2", "traction_GPa", "largest_moment_muB"], "rows": ["0 | 0.0 | 0.51 | –", "0.25 | 0.394 | 26.1 | –", "0.45 | 0.977 | 30.6 | –", "0.65 | 1.578 | 28.8 | –", "0.9 | 2.234 | 23.5 | –", "1.4 | 3.139 | 13.2 | –", "2.2 | 3.781 | 4.39 | 0.41", "apart | 4.075 | – | 0.41"]}, "rigid_opening_clean_r2SCAN": {"columns": ["opening_ang", "energy_J_per_m2", "traction_GPa"], "rows": ["0 | 0.0 | 0.17", "0.25 | 0.437 | 29.2", "0.45 | 1.093 | 34.5", "0.65 | 1.77 | 32.6", "0.9 | 2.513 | 26.8", "1.4 | 3.545 | 15.1", "2.2 | 4.276 | 4.88", "apart | 4.594 | –"]}, "notes_on_the_results": {"doubts": ["From either of two starts, a single point for PBEsol's value kept under half the moments of the state that it repeats, so it may be another magnetic state's.", "From either of two starts, a single point for RPBE's value kept under half the moments of the state that it repeats, so it may be another magnetic state's.", "r²SCAN gave the host's atoms at the faces moments of up to 0.41 μB, though the crystal isn't a magnet. It tends to overstate metals' magnetism."]}, "run_times": ["r²SCAN relaxation of the crystal, in VASP (1 atoms): 168 s on 16 vCPUs (AMD EPYC).", "a search of cuts and their faces on the learned potential PET-MAD (7 atoms): 60 s on 16 vCPUs (Intel Xeon).", "r²SCAN relaxation of a slab, in VASP (7 atoms): 399 s on 16 vCPUs (AMD EPYC).", "r²SCAN trial of moments, in VASP (7 atoms): 632 s on 16 vCPUs (AMD EPYC).", "r²SCAN relaxation of a slab, from a shake, in VASP (7 atoms): 745 s on 16 vCPUs (AMD EPYC).", "a search of faces in a wider cell on the learned potential PET-MAD (28 atoms): 215 s on 16 vCPUs (AMD EPYC).", "r²SCAN relaxation of a slab, in VASP, 2 runs (28 atoms): 482 to 2,180 s each on 32 vCPUs (AMD EPYC).", "r²SCAN trial of moments, in VASP (28 atoms): 1,344 s on 32 vCPUs (AMD EPYC).", "r²SCAN relaxation of a slab, from a shake, in VASP (28 atoms): 6,677 s on 32 vCPUs (AMD EPYC).", "a search of a guest's sites on the learned potential PET-MAD (28 atoms): 100 s on 16 vCPUs (AMD EPYC).", "r²SCAN single point of the closed cell, in VASP, 3 runs (28 atoms): 384 to 1,354 s each on 32 vCPUs (AMD EPYC, Intel Xeon).", "r²SCAN single point of a slab, in VASP, 4 runs (28 atoms): 1,616 to 3,586 s each on 32 vCPUs (AMD EPYC, Intel Xeon).", "r²SCAN single point of a partly opened cut, in VASP, 12 runs (28 atoms): 842 to 6,318 s each on 32 vCPUs (AMD EPYC, Intel Xeon).", "PBEsol relaxation of the crystal, in VASP (1 atoms): 27 s on 16 vCPUs (AMD EPYC).", "PBEsol single point of the closed cell, in VASP, 2 runs (28 atoms): 501 to 698 s each on 32 vCPUs (AMD EPYC).", "PBEsol single point of a slab, in VASP, 5 runs (28 atoms): 475 to 4,677 s each on 32 vCPUs (AMD EPYC).", "PBEsol single point of a partly opened cut, in VASP, 2 runs (28 atoms): 564 to 785 s each on 32 vCPUs (AMD EPYC).", "RPBE relaxation of the crystal, in VASP (1 atoms): 35 s on 16 vCPUs (AMD EPYC).", "RPBE single point of the closed cell, in VASP, 2 runs (28 atoms): 401 to 871 s each on 32 vCPUs (AMD EPYC).", "RPBE single point of a slab, in VASP, 5 runs (28 atoms): 646 to 3,642 s each on 32 vCPUs (AMD EPYC, Intel Xeon).", "RPBE single point of a partly opened cut, in VASP, 2 runs (28 atoms): 758 to 1,205 s each on 32 vCPUs (AMD EPYC).", "r²SCAN+rVV10 single point of the closed cell, in VASP, 2 runs (28 atoms): 573 to 1,046 s each on 32 vCPUs (AMD EPYC).", "r²SCAN+rVV10 single point of a slab, in VASP, 4 runs (28 atoms): 882 to 4,006 s each on 32 vCPUs (AMD EPYC, Intel Xeon).", "r²SCAN+rVV10 single point of a partly opened cut, in VASP, 2 runs (28 atoms): 1,178 to 1,872 s each on 32 vCPUs (AMD EPYC).", "r²SCAN relaxation of the crystal with its guest, in VASP (28 atoms): 1,679 s on 32 vCPUs (AMD EPYC)."]}